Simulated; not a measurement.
{"solid": "HfZn2", "about": "A crystal that was calculated as a possible film or rival in conductors' atomic layer deposition. It may be unstable, or no solid at these temperatures. It was relaxed from 2 structures of databases, of which the lowest goes on, with no shaking. No other forms were searched, so this needn't be the lowest or the usual one.", "method": "Plane-wave PAW DFT, with no Hubbard U or spin–orbit coupling. rev-vdW-DF2 made the structures, and the other functionals are single points on those. Each energy had a search for lower electronic states, and is extrapolated to no smearing. optB88-vdW is close kin to rev-vdW-DF2, so their agreement shows little, and RPBE has no dispersion, which leaves layered and molecular crystals strained or unbound. Every functional's thermal terms come from rev-vdW-DF2's harmonic phonons (by phonopy), at a fixed volume, with no electronic, magnetic or configurational entropy. Melting, sublimation and other changes of phase are ignored.", "lab_check": "This sort of solid hasn't been checked against measurements here.", "formation_in_eV_an_atom": {"from": "solid Hf and solid Zn", "static_energy": {"rev-vdW-DF2": -0.214, "r²SCAN+rVV10": -0.301, "optB88-vdW": -0.2, "RPBE": -0.198}, "agreement_on_that": "The methods agree on the sign, and range over 0.10 eV an atom, or 45% of their mean.", "enthalpy_at_298_K": {"rev-vdW-DF2": -0.213, "r²SCAN+rVV10": -0.301, "optB88-vdW": -0.199, "RPBE": -0.198}, "free_energy_at_200_°C": {"rev-vdW-DF2": -0.193, "r²SCAN+rVV10": -0.28, "optB88-vdW": -0.179, "RPBE": -0.177}, "free_energy_at_300_°C": {"rev-vdW-DF2": -0.188, "r²SCAN+rVV10": -0.276, "optB88-vdW": -0.174, "RPBE": -0.173}, "free_energy_at_400_°C": {"rev-vdW-DF2": -0.184, "r²SCAN+rVV10": -0.271, "optB88-vdW": -0.17, "RPBE": -0.168}}, "in_rev-vdW-DF2": {"space_group": "Fd-3m (227)", "volume_in_Å³_an_atom": 16.23, "shortest_distances_in_Å": {"Hf–Hf": 3.162, "Hf–Zn": 3.028, "Zn–Zn": 2.582}, "structure": {"cell": {"a_Å": 5.164, "b_Å": 5.164, "c_Å": 5.164, "alpha": 60.0, "beta": 60.0, "gamma": 60.0}, "fractional_positions": "Hf 0.2500 0.2500 0.2500; Hf 0.0000 0.0000 0.0000; Zn 0.1250 0.6250 0.6250; Zn 0.6250 0.6250 0.1250; Zn 0.6250 0.6250 0.6250; Zn 0.6250 0.1250 0.6250"}, "other_forms": [{"space_group": "P6_3/mmc (194)", "higher_by_eV_an_atom": 0.001}], "phonons": {"atoms_in_the_supercell": 36, "highest_in_cm⁻¹_with_no_LO–TO_splitting": 277, "zero_point_energy_in_eV_an_atom": 0.024, "entropy_at_298_K_in_J/K_a_mole_of_formula_units": 117.3}}, "moments_in_μB": {"rev-vdW-DF2": {"largest_on_an_atom": 0.5, "net_a_formula_unit": 0.62}, "r²SCAN+rVV10": {"largest_on_an_atom": 0.88, "net_a_formula_unit": 1.04}, "optB88-vdW": {"largest_on_an_atom": 0.56, "net_a_formula_unit": 0.68}, "RPBE": {"largest_on_an_atom": 0.68, "net_a_formula_unit": 0.83}}, "doubts": ["Only collinear magnetic orders that fit this cell were searched."], "run_times": ["rev-vdW-DF2 relaxation of a crystal, 3 runs (6 to 24 atoms): 21 to 123 s each on 16 vCPUs (Intel Xeon).", "rev-vdW-DF2 single point, with a search for lower electronic states, 3 runs (6 to 24 atoms): 26 to 618 s each on 16 vCPUs (AMD EPYC, Intel Xeon).", "r²SCAN+rVV10 single point, with a search for lower electronic states (6 atoms): 56 s on 16 vCPUs (Intel Xeon).", "optB88-vdW single point, with a search for lower electronic states (6 atoms): 48 s on 16 vCPUs (Intel Xeon).", "RPBE single point, with a search for lower electronic states (6 atoms): 16 s on 16 vCPUs (Intel Xeon).", "rev-vdW-DF2 forces for phonopy's finite displacements, in the DFT code (36 atoms): 621 s on 16 vCPUs (Intel Xeon)."]}